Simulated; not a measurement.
{"formula": "Zr10GeSb6", "space_group": "P-31m", "property": "Bader charges", "method": {"name": "r²SCAN, with Bader's analysis of the density", "program": "our DFT code", "known_error": "In our tests on over 100 crystals, our DFT code's and VASP's mean charges of an element differed by 0.01 e in the median, and by about 0.3 e at most, in perchlorates, where our DFT code's match a calculation with all the electrons."}, "notes": ["Sites are numbered by element in the order of the structure's list, and are given only where an element's atoms differ by 0.05 e or more.", "A Bader charge is not an oxidation state: in a salt it's usually smaller, and in an alloy it also counts how the atoms share the space.", "Our own script averages the atoms' charges, and gives any maximum of the density on a bond between two like atoms of a non-metal or metalloid to those atoms.", "Electrons between the atoms, as in an electride, count as an atom's unless the density has a maximum there.", "The values leave out spin–orbit coupling."], "structure": {"cell": {"a": 8.558, "c": 5.848}, "sites": [["Zr", "2c", "1/3", "2/3", 0], ["Zr", "2d", "1/3", "2/3", 0.5], ["Zr", "6k", 0.2574, 0, 0.2629], ["Ge", "1a", 0, 0, 0], ["Sb", "6k", 0.3894, 0, 0.7507]], "relaxed_in": "r²SCAN", "starting_structure": "a guess, made by putting other elements into another crystal's structure, and relaxing or resizing it with learned potentials"}, "values": {"mean_charges_e": {"Zr": 1.14, "Ge": -1.62, "Sb": -1.63}, "charges_of_unlike_sites_e": {"Zr1": 1.02, "Zr2": 0.97, "Zr3": 1.24}, "mean_basin_volumes_Å3": {"Zr": 16.9, "Ge": 24.1, "Sb": 29.6}}, "ground_state": {"method": "r²SCAN", "program": "our DFT code", "energy_above_hull_meV_per_atom": 0, "magnetic_order": "none"}, "run_times": {"this_property": ["Our DFT code, r²SCAN single point with Bader charges (17 atoms, 324 k-points): 17 s on 16 vCPUs (AMD EPYC)."]}}